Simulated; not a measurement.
{"subject": "Segregation of Ag to the Σ13 (510)[001] symmetric tilt boundary of Cu (fcc)", "series": ["Guests at the Σ13 (510)[001] symmetric tilt boundary of Cu (fcc), in which the guest changes", "Ag at the grain boundaries of Cu (fcc), in which the boundary changes", "Ag at the Σ13 (510)[001] symmetric tilt boundary of fcc metals, in which the host changes"], "method": "Plane-wave PAW r²SCAN, at a cutoff of 450 eV, with no spin–orbit coupling, zero-point energy or entropy. The periodic cell has 204 sites and one guest for every 0.98 nm² of the boundary, 9.1 Å from its images. Its size is fixed, and its second boundary, whose atoms are held, is 12.1 Å away. The learned potential PET-MAD proposed forms at the boundary from 27 starts. r²SCAN relaxed 7 of those forms, mostly the likeliest to be lowest. The perfect crystal, in a cell of 108 sites, was searched likewise. The starts had the guest both on sites and in holes, and an atom that it replaces goes to the perfect crystal. A guest beside a vacancy wasn't tried, and a large one may lie lower there. Relaxations ran to 0.015 eV/Å, looser than the program's default, on 4 k-points with a Gaussian smearing of 0.25 eV. Each energy is a single point on 25 k-points, at a smearing of 0.15 eV, with a search for lower electronic states, extrapolated to no smearing. In those the program solves a few k-points and interpolates to the rest, which isn't its default, and the search's trials take a coarser mesh. The other cells' meshes are about as dense. The other methods are such single points on r²SCAN's lowest structures, scaled to their own volume of Cu: PBEsol (360 eV, lengths × 0.9964) and RPBE (360 eV, lengths × 1.0269). Neighbours are an element's atoms up to 1.25 times as far as its nearest. A segregation energy is a form's energy less that of the guest's lowest form in the perfect crystal, so a negative one means that the boundary binds it. Whether the guest would dissolve or precipitate isn't tested.", "known_errors": "In our tests on 14 cases in metals, twice the area moved the lowest segregation energy by 0.04 eV on average (6% of the mean size, and at most 0.20 eV), and the change in the work of separation by 0.05 eV on average (5% of the mean size, and at most 0.39 eV). Harder searches on other potentials found a form over 0.05 eV lower, in the bulk or at the boundary, in none of 40 random cases, and on the faces in 1 of 40.", "lab_check": "This sort missed its lab check, of segregation energies in metals. Differences between guests' enthalpies in one metal were off by 0.43 eV, or 139% of their measured size. The median of three of our higher-energy boundaries stood for a polycrystal. Ours is the lowest site's energy at 0 K, while a measurement is made hot, and averages over many sites.", "clean_boundary": {"method": "r²SCAN", "crystal": "fcc", "sigma": 13, "disorientation_deg": 22.62, "energy_J_m2": 0.942, "excess_volume_A": 0.22, "work_of_separation_J_m2": 2.78, "roomiest_hole_radius_A": 2.04, "roomiest_hole_radius_in_the_bulk_A": 1.79, "repeat_in_coincidence_cells": 1, "found_by": "A search of 1,031 trials on interatomic potentials, ranked by the learned PET-MAD, varied the grains' slide, the boundary's number of atoms and its repeat, at the crystal's composition. r²SCAN relaxed the lowest candidates, and this is the lowest of those that ended soundly, or the simplest that ties with it. Another form lies within 3% of its energy."}, "in_the_perfect_crystal": [{"form": "in place of Cu", "r²SCAN": {"site_without_the_guest": {"neighbours": "12 Cu at a mean 2.53 Å", "Voronoi_volume_A3": 11.4}, "guest_to_neighbours_A": {"Cu": [2.59, 2.59, 2.59, 2.59, 2.59, 2.59, 2.59, 2.59, 2.59, 2.59, 2.59, 2.59]}, "guest_Voronoi_volume_A3": 12.3, "largest_move_of_the_host_A": 0.06, "guest_Bader_charge_e": -0.17}}], "at_the_boundary": [{"form": "in place of Cu, on the plane (the roomiest site)", "such_places_per_nm2": 3.07, "r²SCAN": {"site_without_the_guest": {"neighbours": "14 Cu at a mean 2.79 Å", "Voronoi_volume_A3": 14.6}, "guest_to_neighbours_A": {"Cu": [2.66, 2.66, 2.7, 2.7, 2.7, 2.71, 2.88, 2.88, 2.93, 2.93, 2.94, 2.94, 2.99, 2.99]}, "guest_Voronoi_volume_A3": 15.4, "largest_move_of_the_host_A": 0.09, "guest_Bader_charge_e": -0.02, "segregation_energy_eV": -0.89}}, {"form": "in place of Cu, on the plane", "such_places_per_nm2": 3.07, "r²SCAN": {"site_without_the_guest": {"neighbours": "12 Cu at a mean 2.61 Å", "Voronoi_volume_A3": 12.6}, "guest_to_neighbours_A": {"Cu": [2.65, 2.65, 2.65, 2.66, 2.7, 2.7, 2.7, 2.7, 2.71, 2.71, 2.83, 2.83]}, "guest_Voronoi_volume_A3": 14.1, "largest_move_of_the_host_A": 0.23, "guest_Bader_charge_e": -0.13, "segregation_energy_eV": -0.55}}, {"form": "on a site of Cu, whose atom it has pushed into a hole, on the plane", "such_places_per_nm2": 3.07, "r²SCAN": {"site_without_the_guest": {"neighbours": "14 Cu at a mean 2.79 Å", "Voronoi_volume_A3": 14.6}, "guest_off_that_site_A": 0.43, "guest_to_neighbours_A": {"Cu": [2.41, 2.51, 2.52, 2.68, 2.68, 2.91, 2.91, 2.92, 2.92]}, "guest_Voronoi_volume_A3": 14.7, "largest_move_of_the_host_but_for_the_pushed_atom_A": 0.25, "guest_Bader_charge_e": -0.05, "segregation_energy_eV": -0.35}}, {"form": "in place of Cu, 2.2 Å from the plane", "such_places_per_nm2": 6.14, "r²SCAN": {"site_without_the_guest": {"neighbours": "12 Cu at a mean 2.59 Å", "Voronoi_volume_A3": 12.0}, "guest_to_neighbours_A": {"Cu": [2.44, 2.51, 2.51, 2.61, 2.64, 2.64, 2.64, 2.71, 2.72, 2.78, 2.96, 2.96]}, "guest_Voronoi_volume_A3": 13.4, "largest_move_of_the_host_A": 0.18, "guest_Bader_charge_e": -0.16, "segregation_energy_eV": -0.23}}, {"form": "in place of Cu, 1.9 Å from the plane", "such_places_per_nm2": 6.14, "r²SCAN": {"site_without_the_guest": {"neighbours": "12 Cu at a mean 2.57 Å", "Voronoi_volume_A3": 11.9}, "guest_to_neighbours_A": {"Cu": [2.5, 2.5, 2.55, 2.61, 2.61, 2.63, 2.65, 2.65, 2.75, 2.75, 2.8, 2.88]}, "guest_Voronoi_volume_A3": 13.2, "largest_move_of_the_host_A": 0.24, "guest_Bader_charge_e": -0.16, "segregation_energy_eV": -0.22}}, {"form": "in place of Cu, 1.2 Å from the plane", "such_places_per_nm2": 6.14, "r²SCAN": {"site_without_the_guest": {"neighbours": "10 Cu at a mean 2.48 Å", "Voronoi_volume_A3": 11.9}, "guest_to_neighbours_A": {"Cu": [2.41, 2.45, 2.55, 2.56, 2.57, 2.72, 2.72, 2.73, 2.73, 2.73]}, "guest_Voronoi_volume_A3": 13.9, "largest_move_of_the_host_A": 0.37, "guest_Bader_charge_e": -0.16, "segregation_energy_eV": -0.17}}, {"form": "in place of Cu, on the plane (the tightest site)", "such_places_per_nm2": 3.07, "r²SCAN": {"site_without_the_guest": {"neighbours": "10 Cu at a mean 2.41 Å", "Voronoi_volume_A3": 10.6}, "guest_to_neighbours_A": {"Cu": [2.47, 2.47, 2.47, 2.47, 2.49, 2.49, 2.49, 2.5, 2.6, 2.6]}, "guest_Voronoi_volume_A3": 11.9, "largest_move_of_the_host_A": 0.13, "guest_Bader_charge_e": -0.22, "segregation_energy_eV": 0.43}}], "lowest_form": {"segregation_energy_eV": {"r²SCAN": -0.89, "PBEsol": -0.86, "RPBE": -0.75}, "agreement": "The methods agree on the sign. In r²SCAN, PBEsol and RPBE the boundary binds the guest. They span 0.14 eV, or 16% of the largest."}, "cohesion": {"method": "The cell is parted at the weakest cut that was found for the clean boundary (others may be as weak) by 13 Å of vacuum, with a dipole correction, and relaxed. The change in the work of separation is the guest's energy on the faces less that in its lowest form at the boundary (Rice and Wang's measure), so a positive one strengthens it and a negative one embrittles it. This is ideal brittle parting, with no plasticity, and it matters only as far as the guest gathers there. r²SCAN relaxed 3 of the potential's forms on the faces.", "lab_check": "This sort passed its lab check, of the sign of a guest's effect on cohesion in metals. Most of those measurements are loose, and the size of the change is unchecked.", "with_the_guest_in_its_lowest_form_on_or_just_under_either_face": {"form": "in place of Cu, 0.3 Å beyond the outermost plane of a face", "r²SCAN": {"site_without_the_guest": {"neighbours": "6 Cu at a mean 2.46 Å"}, "guest_off_that_site_A": 0.33, "guest_to_neighbours_A": {"Cu": [2.63, 2.63, 2.64, 2.64, 2.66, 2.68]}, "largest_move_of_the_host_A": 0.07, "guest_Bader_charge_e": -0.05, "change_in_work_function_eV": -0.06, "segregation_energy_eV": -0.86}, "change_in_work_of_separation_eV_per_guest": {"r²SCAN": 0.03, "PBEsol": 0.08, "RPBE": -0.02}, "at_this_coverage": {"r²SCAN": {"J_m2": 0.0, "percent_of_the_clean_work": 0.2}}, "agreement": "In PBEsol it raises the work of separation of the boundary. In r²SCAN and RPBE the value is within 0.05 eV of zero. They span 0.10 eV, or 125% of the largest."}, "with_the_guest_left_where_that_cut_finds_it": {"form": "in place of Cu, 0.6 Å beneath the outermost plane of a face, though open to the vacuum", "r²SCAN": {"site_without_the_guest": {"neighbours": "8 Cu at a mean 2.50 Å"}, "guest_off_that_site_A": 0.35, "guest_to_neighbours_A": {"Cu": [2.62, 2.62, 2.63, 2.63, 2.71, 2.72, 2.72, 2.72]}, "largest_move_of_the_host_A": 0.11, "guest_Bader_charge_e": -0.08, "change_in_work_function_eV": -0.02, "segregation_energy_eV": -0.73}, "change_in_work_of_separation_eV_per_guest": {"r²SCAN": 0.17, "PBEsol": 0.2, "RPBE": 0.12}, "at_this_coverage": {"r²SCAN": {"J_m2": 0.03, "percent_of_the_clean_work": 1.0}}, "agreement": "The methods agree on the sign. In r²SCAN, PBEsol and RPBE it raises the work of this parting, which isn't the easiest. They span 0.08 eV, or 40% of the largest."}}, "structure": {"about": "The lowest form at the boundary, relaxed in r²SCAN, in Å, from the guest outwards. The boundary is normal to z.", "cell": [[10.727, 0.0, 0.0], [0.0, 9.116, 0.0], [0.0, 0.0, 24.288]], "atoms": "Ag 0.00 0.00 0.00; Cu -1.84 -1.91 0.00; Cu 1.84 -1.91 0.00; Cu 1.85 1.59 -1.17; Cu -1.85 1.59 -1.17; Cu -1.85 1.59 1.17; Cu 1.85 1.59 1.17; Cu 0.00 -2.14 1.93; Cu 0.00 -2.14 -1.93; Cu 1.80 -0.53 -2.25; Cu -1.80 -0.53 2.25; Cu -1.81 -0.53 -2.25; Cu 1.81 -0.53 2.25; Cu 0.00 1.21 -2.73; Cu 0.00 1.21 2.74; Cu 3.58 -0.02 -0.01; Cu -3.59 -0.02 -0.01; Cu 0.00 3.36 -1.51; Cu 0.00 3.36 1.51; Cu 0.00 -3.68 0.00; Cu -1.80 3.68 0.00; Cu 1.80 3.68 0.00; Cu 0.00 -0.83 -4.11; Cu 0.00 -0.83 4.11; Cu -3.58 -2.13 1.91; Cu 3.58 -2.13 -1.91; Cu -3.58 -2.13 -1.91; Cu 3.59 -2.13 1.91; Cu -1.79 -3.85 -1.77; Cu 1.79 -3.85 -1.77; Cu -1.79 -3.85 1.78; Cu 1.79 -3.85 1.78; Cu 3.59 1.20 -2.77; Cu -3.60 1.20 -2.77; Cu -3.59 1.20 2.77; Cu 3.60 1.20 2.77; Cu 1.79 3.07 -3.16; Cu -1.79 3.07 -3.16; Cu 1.79 3.07 3.16; Cu -1.79 3.07 3.16; Cu 1.78 0.90 -4.45; Cu -1.79 0.90 -4.45; Cu 1.78 0.90 4.45; Cu -1.79 0.90 4.45; Cu 1.79 -2.51 -3.81; Cu -1.79 -2.51 -3.81; Cu 1.79 -2.51 3.82; Cu -1.79 -2.51 3.82; Cu -3.59 3.37 -1.53; Cu 3.59 3.37 -1.53; Cu -3.59 3.37 1.54; Cu -3.60 -3.70 0.00; Cu 3.59 3.37 1.54; Cu 3.60 -3.70 0.00; Cu 0.00 -4.24 -3.49; Cu 0.00 -4.24 3.49; Cu 3.57 -0.84 -4.12; Cu -3.58 -0.84 -4.12; Cu 3.58 -0.84 4.12; Cu -3.58 -0.84 4.12; Cu 0.00 2.69 -4.83; Cu 0.00 2.69 4.83; Cu -5.36 -1.86 0.00; Cu 5.36 1.56 -1.16; Cu -5.36 1.56 1.16; Cu -5.36 -0.53 2.25; Cu 5.36 -0.53 -2.25; Cu 0.00 0.59 -6.22; Cu 0.00 0.59 6.22; Cu 0.00 -2.88 -5.59; Cu 1.78 -1.14 -5.92; Cu 0.00 -2.88 5.60; Cu -1.79 -1.14 -5.92; Cu 1.78 -1.14 5.93; Cu -1.79 -1.14 5.93; Cu -5.36 3.66 0.00; Cu 3.57 -4.24 -3.50; Cu -3.58 -4.24 -3.50; Cu 3.58 -4.24 3.50; Cu -3.58 -4.24 3.50; Cu 3.57 2.69 -4.84; Cu 3.57 2.69 4.84; Cu -3.58 2.69 -4.84; Cu -3.57 2.69 4.84; Cu -5.36 -3.86 -1.78; Cu -5.36 -3.86 1.79; Cu 5.36 3.06 -3.17; Cu -5.36 3.06 3.18; Cu 5.36 0.89 -4.47; Cu 5.36 0.89 4.47; Cu 5.36 -2.51 -3.82; Cu 5.36 -2.51 3.82; Cu 1.78 4.48 -5.22; Cu -1.79 4.48 -5.22; Cu 1.78 4.48 5.22; Cu -1.79 4.48 5.22; Cu 1.78 2.32 -6.56; Cu 1.78 2.32 6.56; Cu -1.79 2.32 -6.56; Cu -1.79 2.32 6.56; Cu 3.57 0.59 -6.23; Cu 3.57 0.59 6.23; Cu -3.58 0.59 6.23; Cu -3.58 0.59 -6.23; Cu 3.57 -2.88 -5.60; Cu 3.57 -2.88 5.60; Cu -3.58 -2.88 -5.60; Cu -3.58 -2.88 5.60; Cu -0.01 -1.45 -7.70; Cu -0.01 -1.45 7.70; Cu -0.01 4.08 -6.93; Cu -0.01 4.08 6.94; Cu 5.36 -1.14 -5.93; Cu 5.36 -1.15 5.94; Cu 1.78 -3.25 -7.32; Cu -1.79 -3.25 -7.32; Cu 1.78 -3.25 7.32; Cu -1.79 -3.25 7.32; Cu 1.78 0.28 -8.04; Cu 1.78 0.28 8.04; Cu -1.79 0.28 -8.04; Cu -1.79 0.28 8.04; Cu -0.01 1.95 -8.34; Cu -0.01 1.95 8.34; Cu 3.57 -1.45 -7.70; Cu 3.57 -1.45 7.70; Cu -3.58 -1.45 -7.70; Cu -3.58 -1.45 7.70; Cu 5.36 4.48 -5.22; Cu 5.36 4.48 5.23; Cu 5.36 2.32 -6.56; Cu 5.36 2.33 6.56; Cu 3.57 4.08 -6.94; Cu 3.57 4.08 6.94; Cu -3.58 4.08 -6.94; Cu -3.58 4.08 6.94; Cu 3.57 1.95 -8.34; Cu 3.57 1.95 8.34; Cu -3.58 1.95 -8.34; Cu -3.58 1.95 8.34; Cu 1.78 3.68 -8.66; Cu 1.78 3.68 8.66; Cu -1.79 3.68 -8.66; Cu -1.79 3.68 8.66; Cu 5.36 -3.25 -7.32; Cu 5.36 -3.25 7.33; Cu 5.36 0.28 -8.04; Cu 5.36 0.28 8.04; Cu -0.01 -3.62 -8.99; Cu -0.01 -3.62 8.99; Cu 1.78 -1.75 9.40; Cu 1.78 -1.75 -9.40; Cu -1.80 -1.75 9.40; Cu -1.79 -1.75 -9.40; Cu -0.01 -0.02 -9.90; Cu -0.01 -0.02 9.90; Cu 3.57 -3.62 -8.99; Cu 3.57 -3.62 8.99; Cu -3.58 -3.62 -8.99; Cu -3.58 -3.62 8.99; Cu 1.78 1.56 10.24; Cu 1.78 1.56 -10.24; Cu -1.80 1.56 10.24; Cu -1.80 1.56 -10.24; Cu 3.57 -0.02 -9.90; Cu 3.57 -0.02 9.90; Cu -3.58 -0.02 -9.90; Cu -3.59 -0.02 9.90; Cu 5.36 3.68 -8.66; Cu 5.36 3.68 8.66; Cu -0.01 3.29 10.37; Cu -0.01 3.29 -10.38; Cu 5.35 -1.75 9.40; Cu 5.36 -1.75 -9.40; Cu -0.01 -2.12 10.99; Cu -0.01 -2.12 -10.99; Cu 3.57 3.29 10.37; Cu 3.57 3.29 -10.38; Cu -3.58 3.29 10.37; Cu -3.58 3.29 -10.38; Cu 1.78 -3.92 10.63; Cu 1.78 -3.92 -10.63; Cu -1.80 -3.92 10.63; Cu -1.80 -3.92 -10.63; Cu 5.35 1.56 10.24; Cu 5.35 1.56 -10.24; Cu 3.57 -2.12 10.99; Cu 3.57 -2.12 -10.99; Cu -3.58 -2.12 10.99; Cu -3.58 -2.12 -10.99; Cu -0.01 1.29 12.14; Cu 1.78 -0.54 12.14; Cu -1.80 -0.54 12.14; Cu 5.35 -3.92 10.63; Cu 5.35 -3.92 -10.63; Cu 1.78 3.13 12.14; Cu -1.80 3.13 12.14; Cu 3.57 1.29 12.14; Cu -3.58 1.29 12.14; Cu -0.01 -4.23 12.14; Cu 5.35 -0.54 12.14; Cu 3.57 -4.23 12.14; Cu -3.58 -4.23 12.14; Cu 5.35 3.13 12.14"}, "run_times": ["relaxations with the learned potential PET-MAD, which propose the guest's sites, 3 runs (108 to 204 atoms): 132 to 232 s each on 16 vCPUs (AMD EPYC, Intel Xeon).", "r²SCAN relaxation, 4 runs (108 to 109 atoms): 87 to 290 s each on 8 vCPUs (AMD EPYC).", "r²SCAN single point, with a search for lower electronic states, in the DFT code (108 atoms): 354 s on 16 vCPUs (AMD EPYC).", "r²SCAN single point, with a search for lower electronic states, in the DFT code, 3 runs (108 to 204 atoms): 40 to 78 s each on one H200.", "PBEsol stresses of the perfect crystal, for its lattice, in the DFT code (1 atoms): 4 s on 16 vCPUs (AMD EPYC).", "PBEsol single point, with a search for lower electronic states, in the DFT code, 2 runs (108 atoms): 292 to 319 s each on 8 vCPUs (AMD EPYC).", "RPBE stresses of the perfect crystal, for its lattice, in the DFT code (1 atoms): 5 s on 16 vCPUs (AMD EPYC).", "RPBE single point, with a search for lower electronic states, in the DFT code, 2 runs (108 atoms): 348 to 466 s each on 8 vCPUs (AMD EPYC).", "r²SCAN relaxation, 10 runs (204 to 205 atoms): 151 to 682 s each on 16 vCPUs (AMD EPYC, Intel Xeon).", "r²SCAN single point, with a search for lower electronic states, in the DFT code, 7 runs (204 to 205 atoms): 716 to 3,251 s each on 32 vCPUs (AMD EPYC, Intel Xeon).", "PBEsol single point, with a search for lower electronic states, in the DFT code, 3 runs (204 atoms): 30 to 38 s each on one H100.", "PBEsol single point, with a search for lower electronic states, in the DFT code (204 atoms): 1,333 s on 16 vCPUs (Intel Xeon).", "RPBE single point, with a search for lower electronic states, in the DFT code, 3 runs (204 atoms): 32 to 46 s each on one H100.", "RPBE single point, with a search for lower electronic states, in the DFT code (204 atoms): 913 s on 16 vCPUs (AMD EPYC).", "r²SCAN relaxation, 4 runs (204 to 205 atoms): 14 to 15 s each on one H100.", "r²SCAN single point, with a search for lower electronic states, in the DFT code, 3 runs (204 to 205 atoms): 78 to 90 s each on one H100.", "PBEsol single point, with a search for lower electronic states, in the DFT code (204 atoms): 42 s on one H200.", "RPBE single point, with a search for lower electronic states, in the DFT code (204 atoms): 38 s on one H200."]}